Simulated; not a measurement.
{"series": "Sc in place of Ta at the dislocations of Ta", "what_changes": "the dislocation", "about": "These values are gathered from the members' own records, and the series may have further members that aren't given here. A pair of members is compared in the methods that have both. The methods disagree on it if two put it in opposite orders, each by more than any stated margin, and it's otherwise too close to tell if one is within that margin. Signs are counted likewise. A percentage is null where the mean size is within the margin. Agreement between methods doesn't show that they're right.", "quantities": [{"quantity": "the binding energy at the best place found, in eV (positive for attraction)", "methods_and_checks": ["Plane-wave PAW DFT, on periodic arrays of dislocations 1 to 4 nm apart. PBEsol relaxed the structures, or RPBE those of Fe, Co and Ni, and the other methods are single points. This kind of calculation narrowly missed its check against measurements. r²SCAN gave 9 of 13 bindings within a factor of 1.5 (median error 18%), while H in Al, N in Fe, O in Ta and Ag in Al were 36 to 70% too weak. Differences between like cases had 13 of 16 signs right, but a median error of 53%, where 50% was allowed. That covers only the hosts Al, Fe, Ni, Cu, Ag, Ta and W."], "members": [{"member": "1/2⟨111⟩ 71° mixed dislocation", "PBEsol": 0.59, "r²SCAN": 0.58, "RPBE": 0.57}, {"member": "1/2⟨111⟩ edge dislocation", "PBEsol": 0.68, "r²SCAN": 0.67, "RPBE": 0.65}, {"member": "1/2⟨111⟩ screw dislocation", "PBEsol": 0.28, "r²SCAN": 0.24, "RPBE": 0.23}, {"member": "⟨100⟩ edge dislocation", "PBEsol": 1.43, "r²SCAN": 1.47, "RPBE": 1.39}], "agreement": {"margin": 0.03, "all methods": {"on_each_member's_sign": {"agree": 4, "disagree": 0}, "on_each_pair's_order": {"agree": 6, "disagree": 0}}, "r²SCAN against PBEsol": {"on_each_member's_sign": {"agree": 4, "disagree": 0}, "on_each_pair's_order": {"agree": 6, "disagree": 0}, "mean_difference": -0.005, "mean_absolute_difference_as_percent_of_the_mean_size": 3.4, "mean_absolute_difference_in_changes_between_members_as_percent_of_their_mean_size": 6.8}, "RPBE against PBEsol": {"on_each_member's_sign": {"agree": 4, "disagree": 0}, "on_each_pair's_order": {"agree": 6, "disagree": 0}, "mean_difference": -0.035, "mean_absolute_difference_as_percent_of_the_mean_size": 4.7, "mean_absolute_difference_in_changes_between_members_as_percent_of_their_mean_size": 2.8}}}]}